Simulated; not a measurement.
{"formula": "FrBrF4", "space_group": "Immm", "property": "relaxed structure and formation energy", "method": {"name": "r²SCAN", "program": "dft", "known_error": "On oxides and halides in our tests, it missed measured formation enthalpies by 0.07 eV per atom and volumes by 1% on average."}, "notes": ["A learned potential took the relaxation's first steps, and DFT finished it. No distortion of lower symmetry was looked for, except any that an order of spins or orbitals brings, so the crystal may be unstable against one.", "The values with spin–orbit coupling rest on a further run, with no atom moved. All the others leave it out.", "The hull is built from a list of measured and predicted phases of these elements, in the same method. Most of those were relaxed by a learned potential and then loosely by DFT, which in a few left the potential's cell as it was.", "A label such as Br1 counts that element's sites, in the structure's order.", "The formation energy is relative to bcc Fr (a calculated form, as the solid has never been made), solid Br₂ and F₂ molecules.", "Nearly all the compounds of Fr from which the hull is built are copies of like elements' compounds, so a missing competing phase is likelier than usual.", "Francium has no stable isotope, so this crystal is radioactive.", "The gap of a halide in r²SCAN is typically 25 to 35% too narrow, by our tests."], "structure": {"cell": {"a": 5.644, "b": 7.032, "c": 12.489}, "sites": [["Fr", "4i", 0, 0, 0.2171], ["Br", "2b", 0, 0.5, 0.5], ["Br", "2d", 0.5, 0, 0.5], ["F", "4g", 0, 0.2288, 0], ["F", "4j", 0.5, 0, 0.3459], ["F", "8l", 0, 0.3108, 0.3898]], "relaxed_in": "r²SCAN", "before_relaxation": {"source": "a guess, made by putting other elements into another crystal's structure, with its cell estimated from like compounds, by learned potentials and a fit to DFT's volumes", "space_group": "Immm", "cell": {"a": 5.666, "b": 6.974, "c": 12.355}, "sites": [["Fr", "4i", 0, 0, 0.217], ["Br", "2b", 0, 0.5, 0.5], ["Br", "2d", 0.5, 0, 0.5], ["F", "4g", 0, 0.2226, 0], ["F", "4j", 0.5, 0, 0.3415], ["F", "8l", 0, 0.3069, 0.3867]]}}, "values": {"formation_energy_eV_per_atom": -1.725, "energy_above_hull_meV_per_atom": 0, "band_gap_eV": 3.85, "gap_is_direct": true, "least_direct_gap_eV": 3.85, "density_g_per_cm3": 5.08, "volume_Å3_per_atom": 20.65, "magnetic_order": "none", "formation_energy_with_spin_orbit_eV_per_atom": -1.725, "band_gap_with_spin_orbit_eV": 3.82, "least_direct_gap_with_spin_orbit_eV": 3.82, "dimensions_of_bonding": 3, "is_polar": false, "nearest_neighbours_Å": {"Br–F": 1.91, "Fr–F": 3.07}, "neighbours": {"Fr": "12 F at 3.07 to 3.60 Å [distorted FrF₁₂ anticuboctahedron]", "Br1": "4 F at 1.91 Å [BrF₄ square]", "Br2": "4 F (2 at 1.91 and 2 at 1.92 Å) [BrF₄ square]", "F1": "1 Br at 1.91 Å and 2 Fr at 3.15 Å", "F2": "1 Br at 1.92 Å and 4 Fr (2 at 3.25 and 2 at 3.60 Å)", "F3": "1 Br at 1.91 Å and 3 Fr (1 at 3.07 and 2 at 3.39 Å)"}, "shortest_distances_of_other_pairs_Å": {"Fr–Br": 3.91}, "lowest_mixture_of_other_formulas": [{"formula": "FrBrF6", "space_group": "R-3", "share_of_atoms": 0.667, "formation_energy_eV_per_atom": -1.569, "structure_is_by_analogy": true}, {"formula": "FrBrF2", "space_group": "R-3m", "share_of_atoms": 0.333, "formation_energy_eV_per_atom": -1.845, "structure_is_by_analogy": true}], "energy_above_that_mixture_meV_per_atom": -64}, "notes_on_the_results": {"notes": ["Another structure of this formula, one built by analogy with a form of CsBrF₄, in space group C2/c, lies 9 meV per atom above the crystal.", "The relaxed crystal is itself among the listed phases, one built by analogy with a form of CsBrF₄.", "No moments survive from a start with parallel spins.", "The band gap is direct, at the zone-boundary point k = (0, 0, 1). Here k is in the reciprocal axes of the conventional cell."]}, "run_times": {"relaxation_and_ground_state": ["The learned potential PET-MAD, first guess at the structure, which DFT may not use (12 atoms): 11 s on 4 vCPUs (AMD EPYC).", "r²SCAN single point, 3 runs (12 atoms): from 5 s (32 k-points) to 53 s (48 k-points, spin-polarised) on 4 vCPUs, summing to 68 s.", "r²SCAN relaxation (12 atoms, 48 k-points, 7 steps): 31 s on 4 vCPUs (AMD EPYC).", "r²SCAN single point with band energies, 2 runs (12 atoms, 48 k-points): 7 s (bands at 4 k-points) and 14 s (bands at 64 k-points) on 4 vCPUs (AMD EPYC).", "r²SCAN+SOC single point with band energies (12 atoms, 32 k-points, bands at 8 k-points): 16 s on 16 vCPUs (AMD EPYC).", "Together these used 13 vCPU-minutes."]}}